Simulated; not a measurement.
{"property": "nucleation of a metal on a surface: a small cluster", "metal": "Pd", "atoms": 3, "substrate": "Mo(110), with half a layer of O in threefold hollows (2×1)", "series": ["Pd clusters on Mo(110), with half a layer of O in threefold hollows (2×1), by the number of atoms", "Clusters of 3 atoms on Mo(110), with half a layer of O in threefold hollows (2×1), by the metal", "Clusters of 3 Pd atoms, by the substrate"], "slab": "The slab was cut from the bulk crystal, with 4 atomic layers. The lowest 2 are held at the bulk's places. Its cell has 72 atoms. The pattern of O is borrowed from W(110).", "method": "Plane-wave PAW DFT, with a dipole correction, a 3×3 k-mesh and 0.15 eV of Gaussian smearing, from which the energies are extrapolated to none. r²SCAN+rVV10 (cutoff 570 eV) chose the structures. RPBE (510 eV) and PBEsol (510 eV) relaxed those again wherever they give a value, with no wider search. All are on r²SCAN+rVV10's lattice. In the DFT code each final energy had a search for lower electronic states with collinear spins, which doesn't try every magnetic order. There is no spin–orbit, zero-point or thermal term, and no vibrations were calculated. The free atom is in each method's lowest state, which needn't be the real atom's.", "search": "The learned potentials PET-MAD-S v1.6.0 and PET-OMat-S v1.0.0 (with D3) and a third one relaxed 530 random, grown and altered starts, and any that split or came within 4.3 Å of its periodic image was dropped. r²SCAN+rVV10 at 450 eV on a 2×2 k-mesh shifted off Γ began to relax 6 of their low structures, and went on with 2, of which 2 had the full settings. A potential also chose some of the relaxations' steps, but every structure here ends on DFT's own forces (at most 0.06 eV/Å, or 0.08 in the other relaxed methods).", "definitions": "On the learned potentials most of this metal's clusters break bonds of this surface, so flat and heaped ones aren't compared. The energies are of the lowest structure that was met by relaxing clusters onto the surface, and include any reaction, so the binding against free atoms is only a lower bound. A positive binding is a gain.", "known_errors": "This method missed our own marks against measurements. In r²SCAN+rVV10, dimers' binding on metals had a median error of 47% (0.09 eV; always guessing the measured median gives 34%), too strong in 6 of 14, with the right sign in 10 of 11 changes over 0.1 eV. Lone atoms' binding, nearly all on metals, had a median error of 26% (0.53 eV; always guessing the measured median gives 15%), too strong in 21 of 26, with the right sign in 48 of 62 changes over 0.1 eV. Whether the flat cluster of six is the lower gave the observed wetting in 50 of 59 pairs, and wrongly said 'wets' in 9 and 'does not wet' in 0, while guessing that metals alone are wetted gets 50. No nitride, silica or passivated face was among these. A search of twice the effort from another seed, on 5 random pairs of this sort, ended over 0.1 eV lower for 3 of 10 structures and as much higher for 1 (by at most 0.6 eV, or 4% of that one's binding against free atoms).", "doubts": ["Bulk Pd is magnetic in r²SCAN+rVV10 and RPBE, which the real metal isn't.", "Some of these results are doubtful; see the notes after them."], "energies_eV": {"binding per atom, against lone adatoms": {"r²SCAN+rVV10": 0.28, "RPBE": 0.28, "PBEsol": 0.32}, "energy per atom over the bulk metal": {"r²SCAN+rVV10": 0.21, "RPBE": 0.01, "PBEsol": 0.18}, "binding per atom, against free atoms": {"r²SCAN+rVV10": 4.23, "RPBE": 3.08, "PBEsol": 4.26}}, "agreement_on_the_sign": {"binding per atom, against lone adatoms": "all 3 methods agree"}, "structures_in_r²SCAN+rVV10": {"surface_cell_ang": [[10.89, 0.0], [-3.63, 10.27]], "lowest": {"shape": "a line", "distances_between_neighbours_ang": [2.93, 2.95], "each_atom's_nearest_in_the_slab_ang": ["Mo 2.47, Mo 2.76, Mo 2.78, O 2.78", "Mo 2.58, Mo 2.59, Mo 2.88, Mo 2.96", "Mo 2.52, Mo 2.66, Mo 2.86, Mo 2.87"], "heights_over_the_clean_slab's_highest_atom_but_H_ang": [0.79, 0.77, 0.85], "slab_bonds_parted": {"Mo–O": 5}, "largest_move_of_a_slab_atom_but_H_ang": 2.82, "bader_charge_e": -1.1, "atoms'_Hirshfeld_moments_muB": [0.0, 0.0, 0.0], "moment_of_the_cell_muB": 0.0, "work_function_eV": 4.56, "binding_within_the_cluster_lifted_off_and_frozen_eV": 1.98, "binding_of_that_frozen_cluster_to_the_slab_eV": 10.7, "distance_to_its_periodic_image_ang": 6.7, "atoms_from_its_middle_ang": ["Pd -1.58 -2.47 -0.01", "Pd -0.04 0.02 -0.04", "Pd 1.62 2.45 0.05"], "nearest_slab_atoms_ang": ["Mo -0.99 -1.24 -2.07", "Mo 0.83 1.35 -2.08", "Mo 2.63 3.85 -1.98", "Mo -2.83 -3.99 -1.95", "Mo -0.18 -3.80 -2.01", "O -4.21 -3.04 -0.75", "Mo 3.45 1.36 -1.87", "Mo -0.01 3.82 -1.87", "Mo 1.72 -1.26 -1.92", "Mo -1.93 1.30 -1.92", "Mo -3.64 -1.38 -1.91", "O 3.12 -0.35 -0.76", "O -1.53 2.93 -0.78", "O 3.99 4.67 -0.76"]}}, "lone_adatom": {"binding_against_the_free_atom_eV": {"r²SCAN+rVV10": 3.95, "RPBE": 2.8, "PBEsol": 3.94}, "in_r²SCAN+rVV10": {"each_atom's_nearest_in_the_slab_ang": ["Mo 2.55, Mo 2.62, Mo 2.70, O 2.84"], "heights_over_the_clean_slab's_highest_atom_but_H_ang": [0.82], "largest_move_of_a_slab_atom_but_H_ang": 0.11, "bader_charge_e": -0.25, "atoms'_Hirshfeld_moments_muB": [0.0], "moment_of_the_cell_muB": 0.0, "work_function_eV": 4.8}}, "free_atom's_unpaired_electrons": {"r²SCAN+rVV10": 0.0, "RPBE": 0.0, "PBEsol": 0.0}, "bulk_metal_cohesive_energy_eV": {"r²SCAN+rVV10": 4.44, "RPBE": 3.09, "PBEsol": 4.44}, "clean_slab_in_r²SCAN+rVV10": {"work_function_eV": 5.16}, "other_runs": "Those of the lone adatom, the clean slab and the other references are in this pair's record of two atoms, and each smaller cluster's in its own.", "notes_on_the_results": {"doubts": ["Under the lowest cluster of 2, a slab atom over 4.5 Å away moved by 1.9 Å, so its energy may include a change of the surface itself.", "On the learned potentials, bonds of the slab parted under 53% of the clusters of four that were let down on it. Such structures are many, so a lower one may well have been missed, for the lone adatom too."]}, "run_times": ["relaxations with a learned potential, and not DFT, 2 runs (75 atoms): 8 to 13 s each on one shared H100.", "search for a cluster's structures on the learned potential PET-MAD-S v1.6.0 (75 atoms): 375 s on 8 vCPUs (Intel Xeon).", "search for a cluster's structures on the learned potential PET-OMat-S v1.0.0 (75 atoms): 1,260 s on 8 vCPUs (AMD EPYC).", "r²SCAN+rVV10 points of a first look at a cluster, in the DFT code, 2 runs (75 atoms): 11 s each on one H100.", "r²SCAN+rVV10 points of a first look at a cluster (first steps chosen on PET-MAD-S v1.6.0, corrected to them), in the DFT code, 2 runs (75 atoms): 21 to 25 s each on one H100.", "r²SCAN+rVV10 points of a first look at a cluster (first steps chosen on PET-OMat-S v1.0.0, corrected to them), in the DFT code, 2 runs (75 atoms): 19 to 27 s each on one H100.", "r²SCAN+rVV10 points that relax a cluster (first steps chosen on PET-MAD-S v1.6.0, corrected to them), in the DFT code (75 atoms): 22 s on one H100.", "r²SCAN+rVV10 points that relax a cluster, with the search for lower states (first steps chosen on PET-MAD-S v1.6.0, corrected to them), in the DFT code, 2 runs (75 atoms): 55 to 57 s each on one H100.", "RPBE points that relax a cluster, with the search for lower states (first steps chosen on PET-MAD-S v1.6.0, corrected to them), in the DFT code (75 atoms): 36 s on one H100.", "PBEsol points that relax a cluster, with the search for lower states (first steps chosen on PET-MAD-S v1.6.0, corrected to them), in the DFT code (75 atoms): 36 s on one H100.", "r²SCAN+rVV10 single points of a cluster lifted off its slab, with the search for lower states, in the DFT code (3 atoms): 10 s on one H100."]}